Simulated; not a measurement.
{"series": "added HX (2.8 per nm², or 1/2 for each (1×1) cell of the unreconstructed face), on bare rutile GeO₂(110)", "what_changes": "the halogen X", "about": "These values are gathered from the members' own records, and the series may have further members that aren't given here. A pair of members is compared in the methods that have both. The methods disagree on it if two put it in opposite orders, each by more than any stated margin, and it's otherwise too close to tell if one is within that margin. Signs are counted likewise. A percentage is null where the mean size is within the margin. Agreement between methods doesn't show that they're right.", "quantities": [{"quantity": "the mean energy of HX(g) → HX(surface, split or whole), in eV", "methods_and_checks": ["r²SCAN+rVV10, on the lowest structures that a search on learned potentials and DFT's relaxations found. A mean or a change counts from the starting surface. RPBE, rev-vdW-DF2 and HSE06 are single points on the r²SCAN+rVV10 structures and lattice, and of those only rev-vdW-DF2 has dispersion. The cell keeps the untreated lattice, so a modified layer can be strained. Energies have no zero-point, thermal or spin–orbit terms, and none is a barrier. These values haven't been checked against measurements."], "members": [{"member": "F", "note": "The added atoms lie on the surface, and break none of its back bonds. Still whole: 0 of the 3 HF.", "r²SCAN+rVV10": -1.9, "RPBE": -1.06, "rev-vdW-DF2": -1.57, "HSE06": -1.59}, {"member": "Cl", "note": "The added atoms lie on the surface, and break none of its back bonds. Still whole: 0 of the 3 HCl.", "r²SCAN+rVV10": -1.8, "RPBE": -0.89, "rev-vdW-DF2": -1.54, "HSE06": -1.46}, {"member": "Br", "note": "The added atoms lie on the surface, and break none of its back bonds. Still whole: 0 of the 3 HBr.", "r²SCAN+rVV10": -1.88, "RPBE": -0.94, "rev-vdW-DF2": -1.62, "HSE06": -1.51}], "agreement": {"margin": 0.03, "all methods": {"on_each_member's_sign": {"agree": 3, "disagree": 0}, "on_each_pair's_order": {"agree": 1, "disagree": 1, "too_close_to_tell": 1}}, "RPBE against r²SCAN+rVV10": {"on_each_member's_sign": {"agree": 3, "disagree": 0}, "on_each_pair's_order": {"agree": 2, "disagree": 0, "too_close_to_tell": 1}, "mean_difference": 0.897, "mean_absolute_difference_as_percent_of_the_mean_size": 48.2, "mean_absolute_difference_in_changes_between_members_as_percent_of_their_mean_size": 100.0}, "rev-vdW-DF2 against r²SCAN+rVV10": {"on_each_member's_sign": {"agree": 3, "disagree": 0}, "on_each_pair's_order": {"agree": 1, "disagree": 0, "too_close_to_tell": 2}, "mean_difference": 0.283, "mean_absolute_difference_as_percent_of_the_mean_size": 15.2, "mean_absolute_difference_in_changes_between_members_as_percent_of_their_mean_size": 70.0}, "HSE06 against r²SCAN+rVV10": {"on_each_member's_sign": {"agree": 3, "disagree": 0}, "on_each_pair's_order": {"agree": 2, "disagree": 0, "too_close_to_tell": 1}, "mean_difference": 0.34, "mean_absolute_difference_as_percent_of_the_mean_size": 18.3, "mean_absolute_difference_in_changes_between_members_as_percent_of_their_mean_size": 60.0}}}, {"quantity": "the rise of the vacuum level over the slab's inside, in eV", "methods_and_checks": ["r²SCAN+rVV10, on the lowest structures that a search on learned potentials and DFT's relaxations found. A mean or a change counts from the starting surface. RPBE, rev-vdW-DF2 and HSE06 are single points on the r²SCAN+rVV10 structures and lattice, and of those only rev-vdW-DF2 has dispersion. The cell keeps the untreated lattice, so a modified layer can be strained. Energies have no zero-point, thermal or spin–orbit terms, and none is a barrier. These values haven't been checked against measurements."], "members": [{"member": "F", "r²SCAN+rVV10": -0.22, "RPBE": -0.17, "rev-vdW-DF2": -0.2, "HSE06": -0.21}, {"member": "Cl", "r²SCAN+rVV10": -0.25, "RPBE": -0.17, "rev-vdW-DF2": -0.26, "HSE06": -0.26}, {"member": "Br", "r²SCAN+rVV10": -0.29, "RPBE": -0.23, "rev-vdW-DF2": -0.32, "HSE06": -0.31}], "agreement": {"margin": 0.03, "all methods": {"on_each_member's_sign": {"agree": 3, "disagree": 0}, "on_each_pair's_order": {"agree": 2, "disagree": 0, "too_close_to_tell": 1}}, "RPBE against r²SCAN+rVV10": {"on_each_member's_sign": {"agree": 3, "disagree": 0}, "on_each_pair's_order": {"agree": 2, "disagree": 0, "too_close_to_tell": 1}, "mean_difference": 0.0633, "mean_absolute_difference_as_percent_of_the_mean_size": 25.0, "mean_absolute_difference_in_changes_between_members_as_percent_of_their_mean_size": 42.9}, "rev-vdW-DF2 against r²SCAN+rVV10": {"on_each_member's_sign": {"agree": 3, "disagree": 0}, "on_each_pair's_order": {"agree": 2, "disagree": 0, "too_close_to_tell": 1}, "mean_difference": -0.00667, "mean_absolute_difference_as_percent_of_the_mean_size": 7.9, "mean_absolute_difference_in_changes_between_members_as_percent_of_their_mean_size": 71.4}, "HSE06 against r²SCAN+rVV10": {"on_each_member's_sign": {"agree": 3, "disagree": 0}, "on_each_pair's_order": {"agree": 2, "disagree": 0, "too_close_to_tell": 1}, "mean_difference": -0.00667, "mean_absolute_difference_as_percent_of_the_mean_size": 5.3, "mean_absolute_difference_in_changes_between_members_as_percent_of_their_mean_size": 42.9}}}, {"quantity": "the energy to take off H₂O(g), in eV", "methods_and_checks": ["r²SCAN+rVV10. Each value is one local removal from the lowest structure that a search found, with ligands from within 5 Å. What stays behind was only relaxed, so a value is an upper bound, and can jump by several eV between members with the atom that was within reach and how well its hole heals. All the methods share those structures, so their agreement doesn't make such a jump a trend in etching. None has been checked against a measurement. RPBE, rev-vdW-DF2 and HSE06 are single points on the r²SCAN+rVV10 structures and lattice, and of those only rev-vdW-DF2 has dispersion. The cell keeps the untreated lattice, so a modified layer can be strained. Energies have no zero-point, thermal or spin–orbit terms, and none is a barrier."], "members": [{"member": "F", "note": "Bonds cut: 2 Ge–O and 2 O–H. It had none of its 2 ligands, and took 2 from other atoms.", "r²SCAN+rVV10": 3.5, "RPBE": 2.23, "rev-vdW-DF2": 3.07, "HSE06": 3.06}, {"member": "Cl", "note": "Bonds cut: 2 Ge–O and 2 O–H. It had none of its 2 ligands, and took 2 from other atoms.", "r²SCAN+rVV10": 3.52, "RPBE": 1.98, "rev-vdW-DF2": 2.98, "HSE06": 3.03}, {"member": "Br", "note": "Bonds cut: 2 Ge–O and 2 O–H. It had none of its 2 ligands, and took 2 from other atoms.", "r²SCAN+rVV10": 3.52, "RPBE": 1.94, "rev-vdW-DF2": 2.96, "HSE06": 3.02}], "agreement": {"margin": 0.03, "all methods": {"on_each_member's_sign": {"agree": 3, "disagree": 0}, "on_each_pair's_order": {"agree": 0, "disagree": 0, "too_close_to_tell": 3}}, "RPBE against r²SCAN+rVV10": {"on_each_member's_sign": {"agree": 3, "disagree": 0}, "on_each_pair's_order": {"agree": 0, "disagree": 0, "too_close_to_tell": 3}, "mean_difference": -1.46, "mean_absolute_difference_as_percent_of_the_mean_size": 41.7, "mean_absolute_difference_in_changes_between_members_as_percent_of_their_mean_size": null}, "rev-vdW-DF2 against r²SCAN+rVV10": {"on_each_member's_sign": {"agree": 3, "disagree": 0}, "on_each_pair's_order": {"agree": 0, "disagree": 0, "too_close_to_tell": 3}, "mean_difference": -0.51, "mean_absolute_difference_as_percent_of_the_mean_size": 14.5, "mean_absolute_difference_in_changes_between_members_as_percent_of_their_mean_size": null}, "HSE06 against r²SCAN+rVV10": {"on_each_member's_sign": {"agree": 3, "disagree": 0}, "on_each_pair's_order": {"agree": 0, "disagree": 0, "too_close_to_tell": 3}, "mean_difference": -0.477, "mean_absolute_difference_as_percent_of_the_mean_size": 13.6, "mean_absolute_difference_in_changes_between_members_as_percent_of_their_mean_size": null}}}]}